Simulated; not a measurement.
{"formula": "SrBi7Ti6O24", "space_group": "P1", "property": "magnetic ground state among collinear orders", "method": {"name": "r²SCAN", "program": "dft", "known_error": "On insulators without a U in our tests, it told rightly whether a magnet has a net moment or is an antiferromagnet in 124 of 135, missed measured ordered moments by 0.4 μB on average, and gave an order to 9 of 22 that really have none. Its competing phases and elements may have used any of our builds. Put on one zero, their energies agreed within 0.13 meV per atom in nine of ten, but about one magnetic run in fifty ended in another state."}, "notes": ["The moments are spins alone, and a site's is that within a sphere whose radius is about 0.4 of its atom's shortest bond.", "A label such as Bi3 counts that element's sites, in the structure's order.", "The values with spin–orbit coupling rest on a further run, with no atom moved and the spins started along c. All the others leave it out."], "caution": "Some of these results are doubtful; see the notes after them.", "values": {"magnetic_order": "ferromagnetic", "kind_of_order_is_decided_in_this_method": false, "net_moment_μB_per_formula_unit": 1.0, "magnetisation_T": 0.024, "site_moments_μB": {"Bi3": 0.08, "O2": 0.22, "O10": 0.04, "O11": 0.05, "O15": 0.21, "O17": 0.16, "O20": 0.05}, "with_spin_orbit": {"sizes_of_spin_moments_μB": {"O": {"from": 0.0, "to": 0.22}}, "net_spin_moment_μB_per_formula_unit": 1.0}, "without_it_on_the_same_k_points": {"sizes_of_spin_moments_μB": {"O": {"from": 0.0, "to": 0.22}}, "net_spin_moment_μB_per_formula_unit": 1.0}, "list_of_orders": [{"order": "spins opposed in none of the O17–O2 pairs at 2.75 Å, all of the O15–O17 pairs at 4.42 Å and none at 13.68 Å (0.2 μB on only 2/3 of the O)", "energy_meV_per_magnetic_atom": -0.8}, {"order": "spins opposed in none of the O17–O2 pairs at 2.75 Å, all of the O15–O17 pairs at 4.42 Å and all at 13.68 Å (0.2 μB on only 2/3 of the O)", "energy_meV_per_magnetic_atom": -0.8}, {"order": "parallel spins", "energy_meV_per_magnetic_atom": 0}, {"order": "spins opposed in all of the O17–O2 pairs at 2.75 Å, all of the O15–O17 pairs at 4.42 Å and none at 13.68 Å (0.2 μB on only 2/3 of the O)", "energy_meV_per_magnetic_atom": 0.7}]}, "structure": {"cell": {"a": 5.39, "b": 5.405, "c": 17.007, "alpha": 81.05, "beta": 89.74, "gamma": 89.83}, "sites": [["Sr", "1a", -0.001, -0.0035, 0.0032], ["Bi", "1a", 0.0168, 0.9006, 0.3026], ["Bi", "1a", 0.4796, 0.3955, 0.3038], ["Bi", "1a", 0.4875, 0.6748, 0.7391], ["Bi", "1a", 0.5196, 0.5077, 0.0253], ["Bi", "1a", 0.5152, 0.8249, 0.4554], ["Bi", "1a", 0.9727, 0.3275, 0.4565], ["Bi", "1a", 0.9943, 0.1473, 0.749], ["Ti", "1a", 0.0027, 0.4221, 0.1369], ["Ti", "1a", 0.4814, 0.1836, 0.6199], ["Ti", "1a", 0.4864, 0.0587, 0.8759], ["Ti", "1a", 0.4872, 0.9343, 0.1377], ["Ti", "1a", 0.9973, 0.5543, 0.8775], ["Ti", "1a", 0.9922, 0.674, 0.6191], ["O", "1a", 0.0306, 0.3614, 0.2409], ["O", "1a", 0.0749, 0.565, 0.7516], ["O", "1a", 0.182, 0.3613, 0.621], ["O", "1a", 0.1826, 0.84, 0.8743], ["O", "1a", 0.2376, 0.5929, 0.3784], ["O", "1a", 0.2425, 0.6866, 0.1062], ["O", "1a", 0.2532, 0.0932, 0.3781], ["O", "1a", 0.2424, 0.19, 0.1044], ["O", "1a", 0.275, 0.321, 0.8866], ["O", "1a", 0.2849, 0.8639, 0.6246], ["O", "1a", 0.4186, 0.0794, 0.7506], ["O", "1a", 0.455, 0.8798, 0.2415], ["O", "1a", 0.5316, 0.9429, 0.9823], ["O", "1a", 0.5612, 0.2271, 0.517], ["O", "1a", 0.6987, 0.758, 0.844], ["O", "1a", 0.7302, 0.6727, 0.1168], ["O", "1a", 0.7006, 0.4275, 0.6582], ["O", "1a", 0.7358, 0.5893, 0.3782], ["O", "1a", 0.7517, 0.0905, 0.378], ["O", "1a", 0.7609, 0.9142, 0.6555], ["O", "1a", 0.7382, 0.1868, 0.1136], ["O", "1a", 0.7802, 0.2537, 0.8572], ["O", "1a", 0.9266, 0.7213, 0.5154], ["O", "1a", 0.9325, 0.5067, 0.9848]], "relaxed_in": "r²SCAN", "starting_structure": "a guess, made by putting other elements into another crystal's structure, and relaxing or resizing it with learned potentials"}, "ground_state": {"method": "r²SCAN", "program": "dft", "energy_above_hull_meV_per_atom": 18}, "notes_on_the_results": {"notes": ["By their coarse meshes of k-points, the list's energies can be several meV off.", "The magnetic order is undecided, since the lowest states are too close to rank with confidence. One of them has opposed spins and no net moment, and the values are for another.", "No state is clearly lower than this one, of those found from 31 collinear starts. The list's distances and energies, per magnetic atom, are from rougher runs with fewer k-points, on the structure relaxed from parallel spins. With the full k-points, and relaxed only where that promised a gain, the best other state lies 0.8 meV per magnetic atom lower. That is so slight that parallel spins are shown by convention. The gap depends on the order: in r²SCAN and on the same k-points, another state, with opposed spins and no net moment, has a gap that is 0.22 eV wider. The list leaves out further states, from 0.0 up. The atoms that count as magnetic here are 1/8 of the O.", "The ground state's band edges weren't searched for again with spin–orbit coupling, so its gap with that may be too wide.", "In r²SCAN, a gap as narrow as this crystal's is often half the real one, or less."]}}